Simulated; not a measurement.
{"series": "Adsorption of oxidants on aminated monoclinic HfO₂(001), with 3.8 bridging NH₂ and 3.8 bridging OH per nm²", "what_changes": "the oxidant", "about": "These values are gathered from the members' own records, and the series may have further members that aren't given here. A pair of members is compared in the methods that have both. The methods disagree on it if two put it in opposite orders, each by more than any stated margin, and it's otherwise too close to tell if one is within that margin. Signs are counted likewise. A percentage is null where the mean size is within the margin. Agreement between methods doesn't show that they're right.", "quantities": [{"quantity": "adsorption energy, in eV", "methods_and_checks": ["Plane-wave PAW DFT, with one adsorbate in a periodic slab's cell. A learned potential proposed the poses, r²SCAN+rVV10 relaxed the best, and the other functionals took its lowest structure, which they relaxed again on metals and left as it was elsewhere, so another form may be lower in them. Each value is for the lowest structure found in which the adsorbate stays whole, counted from the clean slab and the free adsorbate, and is negative for binding. A member that reacted in every start, or in effect in its lowest structure, is missing. Reactions weren't searched for and no barrier was calculated, so a member with no remark on a lower product may be only metastable too. Members can also differ in their cell, as each one's coverage shows, and unlike surfaces in their slab's thickness and in how fully they're ended."], "members": [{"member": "H2O", "note": "0.9 per nm²; O bonded to the surface's Hf at 2.41 Å, hydrogen-bonded; counted from a metastable form of the clean slab; the search also met a lower product of a reaction, at -1.62 eV in r²SCAN+rVV10; its class is unchecked against measurements", "r²SCAN+rVV10": -0.89, "rev-vdW-DF2": -0.73, "RPBE-D3": -0.6, "HSE06-D3": -0.78, "ωB97M-V": -0.87}, {"member": "H2O2", "note": "0.9 per nm²; O bonded to the surface's Hf at 2.42 Å, hydrogen-bonded; counted from a metastable form of the clean slab; its class is unchecked against measurements", "r²SCAN+rVV10": -1.11, "rev-vdW-DF2": -0.92, "RPBE-D3": -0.74, "HSE06-D3": -0.93, "ωB97M-V": -1.03}, {"member": "O2", "note": "0.9 per nm²; O partly bonded to the surface's Hf at 2.99 Å; counted from a metastable form of the clean slab; its class is unchecked against measurements", "r²SCAN+rVV10": -0.21, "rev-vdW-DF2": -0.14, "RPBE-D3": -0.1, "HSE06-D3": -0.14, "ωB97M-V": -0.19}, {"member": "O3", "note": "0.9 per nm²; O bonded to the surface's Hf at 2.12 Å, hydrogen-bonded, with 1 Hf–N bond of the slab opened; counted from a metastable form of the clean slab; the search also met a lower product of a reaction, at -1.35 eV in r²SCAN+rVV10; its class is unchecked against measurements", "r²SCAN+rVV10": -1.24, "rev-vdW-DF2": -0.98, "RPBE-D3": -0.71, "HSE06-D3": -1.23, "ωB97M-V": -1.48}, {"member": "N2O", "note": "0.9 per nm²; O bonded to the surface's Hf at 2.78 Å, hydrogen-bonded; counted from a metastable form of the clean slab; its class is unchecked against measurements", "r²SCAN+rVV10": -0.39, "rev-vdW-DF2": -0.26, "RPBE-D3": -0.22, "HSE06-D3": -0.34, "ωB97M-V": -0.42}, {"member": "CO2", "note": "0.9 per nm²; O bonded to the surface's Hf at 2.18 Å, hydrogen-bonded; counted from a metastable form of the clean slab; the search also met a lower product of a reaction, at -1.24 eV in r²SCAN+rVV10; its class is unchecked against measurements", "r²SCAN+rVV10": -0.49, "rev-vdW-DF2": -0.25, "RPBE-D3": 0.07, "HSE06-D3": -0.51, "ωB97M-V": -0.51}], "agreement": {"margin": 0.05, "all methods": {"on_each_member's_sign": {"agree": 5, "disagree": 1}, "on_each_pair's_order": {"agree": 12, "disagree": 2, "too_close_to_tell": 1}}, "rev-vdW-DF2 against r²SCAN+rVV10": {"on_each_member's_sign": {"agree": 6, "disagree": 0}, "on_each_pair's_order": {"agree": 14, "disagree": 0, "too_close_to_tell": 1}, "mean_difference": 0.175, "mean_absolute_difference_as_percent_of_the_mean_size": 24.2, "mean_absolute_difference_in_changes_between_members_as_percent_of_their_mean_size": 17.0}, "RPBE-D3 against r²SCAN+rVV10": {"on_each_member's_sign": {"agree": 5, "disagree": 1}, "on_each_pair's_order": {"agree": 12, "disagree": 2, "too_close_to_tell": 1}, "mean_difference": 0.338, "mean_absolute_difference_as_percent_of_the_mean_size": 46.9, "mean_absolute_difference_in_changes_between_members_as_percent_of_their_mean_size": 44.2}, "HSE06-D3 against r²SCAN+rVV10": {"on_each_member's_sign": {"agree": 6, "disagree": 0}, "on_each_pair's_order": {"agree": 15, "disagree": 0}, "mean_difference": 0.0667, "mean_absolute_difference_as_percent_of_the_mean_size": 10.2, "mean_absolute_difference_in_changes_between_members_as_percent_of_their_mean_size": 17.1}, "ωB97M-V against r²SCAN+rVV10": {"on_each_member's_sign": {"agree": 6, "disagree": 0}, "on_each_pair's_order": {"agree": 15, "disagree": 0}, "mean_difference": -0.0283, "mean_absolute_difference_as_percent_of_the_mean_size": 9.5, "mean_absolute_difference_in_changes_between_members_as_percent_of_their_mean_size": 23.2}}}]}